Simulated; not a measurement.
{"formula": "Tl2CmP2S7", "space_group": "C2/m", "property": "Bader charges", "method": {"name": "r²SCAN+rVV10, with Bader's analysis of the density", "program": "our DFT code", "known_error": "In our tests on over 100 crystals, our DFT code's and VASP's mean charges of an element differed by 0.01 e in the median, and by about 0.3 e at most, in perchlorates, where our DFT code's match a calculation with all the electrons."}, "notes": ["Sites are numbered by element in the order of the structure's list, and are given only where an element's atoms differ by 0.05 e or more.", "A Bader charge is not an oxidation state: in a salt it's usually smaller, and in an alloy it also counts how the atoms share the space.", "Our own script averages the atoms' charges, and gives any maximum of the density on a bond between two like atoms of a non-metal or metalloid to those atoms.", "The values leave out spin–orbit coupling.", "The remaining notes are on the crystal's structure and ground state.", "Nearly all the compounds of Cm from which the hull is built are copies of like elements' compounds, so a missing competing phase is likelier than usual.", "The gap in r²SCAN+rVV10 is typically 20 to 30% too narrow, by our tests.", "r²SCAN+rVV10 can choose the wrong magnetic order, or give one to a crystal that really has none."], "caution": "The crystal's structure or ground state is in some doubt; see the notes after the results.", "structure": {"cell": {"a": 20.521, "b": 6.628, "c": 9.274, "beta": 108.58}, "sites": [["Tl", "4i", 0.0126, 0, 0.2584], ["Tl", "4i", 0.3189, 0, 0.6874], ["Cm", "4i", 0.3428, 0, 0.1618], ["P", "4i", 0.1644, 0, 0.057], ["P", "4i", 0.4507, 0, 0.5235], ["S", "4i", 0.2186, 0, 0.9048], ["S", "4i", 0.2301, 0, 0.274], ["S", "4i", 0.4781, 0, 0.7504], ["S", "8j", 0.1004, 0.25, 0.5799], ["S", "8j", 0.1017, 0.2461, 0.0195]], "relaxed_in": "r²SCAN+rVV10", "starting_structure": "a guess, made by putting other elements into another crystal's structure, with its cell estimated from like compounds, by learned potentials and a fit to DFT's volumes"}, "values": {"mean_charges_e": {"Tl": 0.7, "Cm": 1.89, "P": 1.52, "S": -0.9}, "charges_of_unlike_sites_e": {"P1": 1.63, "P2": 1.41}, "mean_basin_volumes_Å3": {"Tl": 31.6, "Cm": 19.5, "P": 9.9, "S": 28.0}}, "ground_state": {"method": "r²SCAN+rVV10", "program": "our DFT code", "energy_above_hull_meV_per_atom": 0, "magnetic_order": "antiferromagnetic", "kind_of_order_is_decided_in_this_method": false}, "notes_on_the_results": {"notes": ["The remaining notes are on the crystal's structure and ground state.", "The magnetic order is undecided, since the lowest states are too close to rank with confidence.", "The gap depends on the order: in r²SCAN+rVV10 and on the same k-points, another state, with a net moment of 7.0 μB per formula unit, has a gap that is 0.10 eV narrower."]}, "run_times": {"this_property": ["Our DFT code, r²SCAN+rVV10 single point with Bader charges (24 atoms, 64 k-points, spin-polarised): 3.5 min on 16 vCPUs (Intel Xeon)."]}}